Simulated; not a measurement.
{"formula": "Y4Ir2InGe4", "space_group": "C2/m", "property": "orbital make-up of the electronic states", "method": {"name": "r²SCAN, with Löwdin's projections of the states", "program": "our DFT code", "known_error": "In our tests on 61 crystals, our DFT code and VASP agreed within 0.05 eV on a centre and 1 point on a share nine times in ten, but another choice of orbitals often changes a share by 10 to 60% of itself, and typically moves a centre by 0.1 eV, or by 0.3 for an early metal's d and 0.7 for a metal's p."}, "notes": ["Our DFT code projects the states on free atoms' orbitals, made orthogonal by Löwdin's method, and our own script averages over energy, so counts and shares are approximate.", "A shell's centre is the mean energy of the middle 80% of its filled states, over all its element's atoms, and its marks are the means around their 10% and 90% points. Its count includes its share of the bonds, so a formally empty shell has one too.", "Energies are from the Fermi level, and states are counted down to −12 eV, or −17 for Y 4d, In 5s, In 5p, Ge 4s and Ge 4p. A shell may have gaps between its marks, so its centre is a mean and needn't be a level. Weight in a distant band can pull a mark far out, and the centre too.", "Densities of states are of both spins, and are converged to about 5%, except beside narrow peaks and in dips. Those at the Fermi level are averaged over about 0.1 eV, so beside a steep edge they take in its tail.", "The rest of the states lies in shells that aren't named, such as most elements' outer s, or in no orbital, as between the atoms. Most metals' empty p shells aren't projected on, so their neighbours' counts and shares take in part of that weight.", "The d shell of Y is wide enough to take in part of the neighbours' states, so its weight in the filled states and at the Fermi level can be too high.", "These states are calculated without spin–orbit coupling, which would split In 5p and Ir 5d."], "values": {"filled_shells": {"Y 4d": {"electrons_per_atom": 2.1, "centre_eV": -2.59, "lower_mark_eV": -7.6, "upper_mark_eV": -0.4}, "Ir 5d": {"electrons_per_atom": 8.1, "centre_eV": -3.13, "lower_mark_eV": -5.1, "upper_mark_eV": -1.2}, "In 5s": {"electrons_per_atom": 1.1, "centre_eV": -6.09, "lower_mark_eV": -9.2, "upper_mark_eV": -3.0}, "In 5p": {"electrons_per_atom": 2.2, "centre_eV": -2.92, "lower_mark_eV": -8.2, "upper_mark_eV": -0.8}, "Ge 4s": {"electrons_per_atom": 1.3, "centre_eV": -9.36, "lower_mark_eV": -10.8, "upper_mark_eV": -4.9}, "Ge 4p": {"electrons_per_atom": 2.9, "centre_eV": -3.44, "lower_mark_eV": -6.1, "upper_mark_eV": -1.1}}, "states_at_the_fermi_level_per_eV_per_atom": 0.51, "mean_states_per_eV_per_atom_in_ranges_from_the_fermi_level": {"−1.5 to 0 eV": 0.5, "−0.3 to 0 eV": 0.54, "0 to 0.3 eV": 0.41, "0 to 1.5 eV": 0.47}, "shares_at_the_fermi_level_percent": {"Y 4d": 43, "Ir 5d": 27, "Ge 4p": 17, "In 5p": 6, "Ge 4s": 1, "In 5s": 1, "the rest": 5}, "states_at_the_fermi_level_per_eV_per_atom_of_its_element": {"Y 4d": 0.61, "Ir 5d": 0.76, "In 5s": 0.028, "In 5p": 0.33, "Ge 4s": 0.02, "Ge 4p": 0.25}}, "structure": {"cell": {"a": 15.726, "b": 4.273, "c": 7.002, "beta": 106.84}, "sites": [["Y", "4i", 0.3454, 0, 0.0697], ["Y", "4i", 0.4131, 0, 0.6159], ["Ir", "4i", 0.2194, 0, 0.6288], ["In", "2a", 0, 0, 0], ["Ge", "4i", 0.0644, 0, 0.6589], ["Ge", "4i", 0.2006, 0, 0.2559]], "relaxed_in": "r²SCAN", "starting_structure": "a guess, made by putting other elements into another crystal's structure, and relaxing or resizing it with learned potentials"}, "ground_state": {"method": "r²SCAN", "program": "our DFT code", "energy_above_hull_meV_per_atom": 17, "magnetic_order": "none"}, "notes_on_the_results": {"notes": ["Within 1.5 eV of the Fermi level the density of states, per eV and atom and averaged over about 0.1 eV, is highest (0.74) at −1.30 eV. Within 1.5 eV of the Fermi level it is lowest (0.25) at −0.35 eV."]}, "run_times": {"this_property": ["Our DFT code, r²SCAN single point with density of states (11 atoms, 486 k-points, 2,560-point k-mesh for the density of states): 84 s on 16 vCPUs (AMD EPYC)."]}}